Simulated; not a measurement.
{"formula": "Zr2NbRu5Si2", "space_group": "P4/mbm", "property": "Bader charges", "method": {"name": "r²SCAN, with Bader's analysis of the density", "program": "our DFT code", "known_error": "In our tests on over 100 crystals, our DFT code's and VASP's mean charges of an element differed by 0.01 e in the median, and by about 0.3 e at most, in perchlorates, where our DFT code's match a calculation with all the electrons."}, "notes": ["Sites are numbered by element in the order of the structure's list, and are given only where an element's atoms differ by 0.05 e or more.", "A Bader charge is not an oxidation state: in a salt it's usually smaller, and in an alloy it also counts how the atoms share the space.", "Our own script averages the atoms' charges, and gives any maximum of the density on a bond between two like atoms of a non-metal or metalloid to those atoms.", "Electrons between the atoms, as in an electride, count as an atom's unless the density has a maximum there."], "values": {"mean_charges_e": {"Zr": 1.74, "Nb": 1.24, "Ru": -1.15, "Si": 0.52}, "charges_of_unlike_sites_e": {"Ru1": -1.21, "Ru2": -1.14}, "mean_basin_volumes_Å3": {"Zr": 13.2, "Nb": 13.4, "Ru": 18.8, "Si": 10.2}}, "structure": {"cell": {"a": 9.676, "c": 3.3}, "sites": [["Zr", "4g", 0.1733, 0.6733, 0], ["Nb", "2a", 0, 0, 0], ["Ru", "2c", 0, 0.5, 0.5], ["Ru", "8j", 0.0703, 0.2089, 0.5], ["Si", "4g", 0.3756, 0.8756, 0]], "relaxed_in": "r²SCAN", "starting_structure": "a guess, made by putting other elements into another crystal's structure, and relaxing or resizing it with learned potentials"}, "ground_state": {"method": "r²SCAN", "program": "our DFT code", "energy_above_hull_meV_per_atom": 0, "magnetic_order": "none"}, "run_times": {"this_property": ["Our DFT code, r²SCAN single point with Bader charges (20 atoms, 288 k-points): 28 s on 16 vCPUs (AMD EPYC)."]}}